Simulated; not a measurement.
{"material": "Fm-3m Co₂MnGe(110) on P-43m Cu₃TaSe₄(110)", "family": "metals on semiconductors and insulators", "design": {"substrate": "Cu3TaSe4", "film": "Co2MnGe", "fit": 1}, "method": "One abrupt interface between two stoichiometric slabs in vacuum, at 0 K, with the film strained to the substrate. Indices are on the axes of each space group's standard setting. Each crystal was relaxed beforehand in r²SCAN+rVV10 in VASP. The learned potential PET-MAD ranked its faces and endings, and with D3 chose the arrangement, and but for magnetic metals and some other magnets set the film's thinning and inner displacements and each slab's far face, which DFT holds as they are. r²SCAN+rVV10 in our DFT code (PAW, 480 eV, dipole correction) relaxed up to 6 Å on each side of the interface, and the same atoms of each slab alone, for up to three pairs of endings. The values are those of the pair with the highest work of separation less the cost of its two cuts, which is the potential's less what the bare slabs gain in DFT. Band edges are those of the unstrained bulk crystals in HSE06, plus any spin–orbit shift from r²SCAN in VASP, lined up by the atoms' potentials in each slab's middle, and followed to the interface along any field there.", "check_against_measurements": {"summary": "The barriers were compared with published measurements on 249 pairs, whatever face was measured and with a pair's two barriers related by its measured gap, and were 0.45 eV off for electrons and 0.53 for holes (root mean square), with the largest misses on wide gaps. Their differences between two substrates under one metal beat predicting none, though for electrons only narrowly without the gaps of over 5 eV, but those between two metals on one substrate didn't: they were 0.44 eV off against 0.38, though 70% of those measured at 0.2 eV or more had the right sign. The works were compared with those of 62 pairs, mostly from liquid drops on ceramics or glass and then raised by 28% (the median by which the solid metals' calculated surface energies exceed their liquids' measured surface tensions), and were 0.76 J/m² too high on average, most of all on nitrides, SiC and diamond, and their differences were worse than predicting none (1.04 against 0.54 J/m²). The dipole is unchecked. Where two metals' barriers were calculated to differ by 0.65 eV or more, the measured difference was typically a third of that, so a ranking of metals is the calculation's, and may not hold in real contacts. The 25 electron barriers that were calculated at 0.6 eV or less, with 1.5 eV or more for holes, were 0.5 eV too low on average. About a fifth of the library was added after this comparison: most of its magnets, ordered alloys and semimetals, every crystal of over 24 atoms, and those with Pr, Nd or a noble gas. Eleven electron barriers with those metals, seven of them Cr's, were then 0.77 eV off, or 0.43 without Cr on BN, which was 2.2 eV too low. Three more were stopped unfinished.", "properties": {"electron barrier": {"bar": "missed, with an error in a change of substrate of 0.63 eV, against a bar of 0.40 and 1.31 for predicting no change", "least_change_taken_as_resolved": "0.65 eV"}, "hole barrier": {"bar": "missed, with an error in a change of substrate of 0.80 eV, against a bar of 0.40 and 1.71 for predicting no change", "least_change_taken_as_resolved": "0.8 eV"}}, "failed": {"a barrier's change between two metals on one substrate": "an error of 0.44 eV, against a bar of 0.40 and 0.38 for predicting no change", "work of separation": "an error in a change of 1.04 J/m², against a bar of 0.45 and 0.54 for predicting no change"}}, "warnings": ["r²SCAN often makes a magnetic metal's moments too large, as it may Co₂MnGe's.", "Nothing tests how far the two crystals would react in time, or whether this interface could be grown. Other faces, endings or oxygen contents can give very different values."], "caution": "Some of these results are doubtful; see the notes after them.", "substrate": {"formula": "Cu3TaSe4", "space_group": "P-43m", "lattice_lengths_A": [5.619, 5.619, 5.619], "face": "(110)", "cells_in_the_ending": 1, "outer_planes_before_relaxing": "CuSe, CuTaSe₂ at 2.0 Å (the cut goes through a plane of Cu₂Se₂, and leaves it partly filled, with CuSe)", "on_the_relaxed_bare_face": "each element's outermost atom lies at a depth of 0.0 Å for Se, 1.9 Å for Ta and 1.9 Å for Cu", "hse06_gap_eV": 2.39, "r2scan_rvv10_gap_without_spin_orbit_coupling_eV": 1.74, "spin_orbit_coupling_included": true, "bare_ionisation_energy_eV": 7.18, "bare_electron_affinity_eV": 4.78}, "film": {"formula": "Co2MnGe", "space_group": "Fm-3m", "lattice_lengths_A": [5.669, 5.669, 5.669], "face": "(110)", "cells_in_the_ending": 1, "outer_planes_before_relaxing": "Co₂MnGe, Co₂MnGe at 2.0 Å", "on_the_relaxed_bare_face": "each element's outermost atom lies at a depth of 0.0 Å for Mn, 0.0 Å for Ge and 0.0 Å for Co", "note": "The lattice lengths are the unstrained crystal's, and the bare levels the strained film's.", "bare_work_function_eV": 4.7}, "fit": "2 cells of Co₂MnGe(110) on 1 of Cu₃TaSe₄(110), with [001] along [001], in 44.7 Å² and 88 atoms; the film is strained by −0.9% and −0.9% in the plane and +1.0% along its normal", "values": {"electron_barrier_eV": 1.09, "hole_barrier_eV": 1.31, "work_of_separation_J_per_m2": 1.38, "shortest_distance_across_A": 2.3, "interface_dipole_eV": -1.17}, "standard_errors": {}, "definitions": {"electron_barrier_eV": "The substrate's conduction edge less the Fermi level.", "hole_barrier_eV": "The Fermi level less the substrate's valence edge.", "work_of_separation_J_per_m2": "The energy to part the interface into two relaxed slabs, with the film still strained.", "shortest_distance_across_A": "The shortest distance between an atom of the substrate and one of the film.", "interface_dipole_eV": "How far joining raises the film's levels against the substrate's, from where a common vacuum level puts them."}, "search": ["the learned potential PET-MAD, with D3's dispersion, relaxed 32 placings, and has a work of separation of 1.52 J/m² for this one", "Cu₃TaSe₄ ends, before relaxing and in one cell of its face, in CuSe, CuTaSe₂ at 2.0 Å (the cut goes through a plane of Cu₂Se₂, and leaves it partly filled, with CuSe)", "Co₂MnGe ends, before relaxing and in one cell of its face, in Co₂MnGe, Co₂MnGe at 2.0 Å", "the potential has no spin, and was given Ni in place of Co and Cr in place of Mn", "in the search, magnetic Co₂MnGe kept its bulk's structure throughout"], "other_endings": [], "bonding": "shortest distance across 2.30 Å (Co–Se, the film's atom first); contacts within 1.17 times their covalent radii and 0.7 Å of both atoms' shortest: Co–Se 6.7 per nm² at 2.30–2.67 Å, Co–Cu 6.7 per nm² at 2.44–2.72 Å, Mn–Se 4.5 per nm² at 2.50–2.70 Å, Mn–Cu 6.7 per nm² at 2.63–2.96 Å, Ge–Cu 2.2 per nm² at 2.73 Å, Mn–Ta 2.2 per nm² at 2.82 Å, Ge–Ta 2.2 per nm² at 3.05 Å", "magnetism": ["bulk Co₂MnGe is ferromagnetic, with 1.0 µB on Co and 3.2 µB on Mn and 5.0 µB for each formula unit, which came lowest from 10 collinear starts in VASP's r²SCAN before it was relaxed, by 159 meV for each magnetic atom; longer and non-collinear orders weren't tried, and the real crystal's may differ", "in our DFT code's spheres, which differ from VASP's, its magnetic atoms nearest the interface have 0.9 to 1.5 µB on Co and 3.3 to 3.5 µB on Mn, against 1.3 µB on Co and 3.6 µB on Mn at the bare face; inside the slab they have 1.0 µB on Co and 3.1 to 3.2 µB on Mn", "with spins started as in the bulk, the joined cell has 64.2 µB, and its parts 64.8"], "moments_of_the_structures_atoms_bohr_magnetons": [-0.0, 0.0, 0.0, -0.0, -0.0, -0.0, 0.0, 0.0, 0.0, -0.0, 0.0, 0.0, -0.0, -0.0, 0.0, 0.0, -0.0, 0.0, 0.0, 0.0, 0.0, -0.0, 0.0, 0.0, 0.0, 0.0, 0.0, 0.0, -0.0, 0.0, 0.01, 0.01, -0.0, 0.0, -0.0, -0.09, 0.03, 0.02, 0.02, 0.0, 1.36, 1.35, 3.48, -0.08, 1.08, 1.09, 3.12, -0.04, 1.03, 1.04, 3.16, -0.05, 1.07, 1.06, 3.13, -0.04, 1.11, 1.13, 3.2, -0.05, 1.41, 1.5, 3.3, -0.04, 1.36, 1.36, 3.48, -0.07, 1.07, 1.08, 3.13, -0.04, 1.04, 1.05, 3.13, -0.04, 1.07, 1.06, 3.13, -0.04, 1.16, 1.17, 2.98, -0.04, 0.96, 0.88, 3.49, -0.06], "structure": {"cell_A": [[5.619, 0.0, 0.0], [0.0, 7.947, 0.0], [0.0, 0.0, 44.8]], "symbols": "Se Cu Cu Ta Se Se Se Cu Cu Se Cu Ta Se Se Se Cu Cu Se Cu Ta Se Se Se Cu Cu Se Cu Ta Se Se Se Cu Cu Se Cu Ta Se Se Cu Se Co Co Mn Ge Co Co Mn Ge Co Co Mn Ge Co Co Mn Ge Co Co Mn Ge Co Co Mn Ge Co Co Mn Ge Co Co Mn Ge Co Co Mn Ge Co Co Mn Ge Co Co Mn Ge Co Co Mn Ge", "substrate_atoms": 40, "positions_from_the_learned_potential_A": [[4.29, 4.2, 7.04], [3.06, 6.09, 7.53], [0.01, 4.0, 9.05], [2.81, 3.97, 9.0], [1.39, 6.02, 9.15], [1.41, 2.01, 8.99], [4.22, 0.0, 11.03], [2.75, 1.96, 11.01], [2.86, 5.93, 11.07], [4.2, 3.93, 11.02], [0.0, 0.0, 13.02], [2.81, 0.0, 13.02], [1.4, 2.0, 13.02], [1.4, 5.95, 13.02], [4.22, 3.97, 15.0], [2.81, 5.96, 15.01], [2.81, 1.99, 15.01], [4.22, 0.0, 15.02], [0.0, 3.97, 16.99], [2.81, 3.97, 16.99], [1.4, 5.97, 16.99], [1.4, 1.98, 16.99], [4.22, 0.0, 18.97], [2.81, 1.99, 18.98], [2.81, 5.96, 18.98], [4.22, 3.97, 18.99], [0.0, 0.0, 20.97], [2.81, 0.0, 20.97], [1.4, 2.0, 20.97], [1.4, 5.95, 20.97], [4.19, 4.01, 23.27], [2.82, 5.93, 22.97], [2.79, 2.09, 22.93], [4.23, 0.02, 22.96], [5.37, 4.28, 25.47], [2.6, 3.91, 25.22], [1.39, 6.09, 24.84], [1.01, 2.19, 24.53], [3.78, 6.35, 25.67], [3.84, 1.47, 25.9], [5.19, 3.9, 37.76], [2.38, 3.9, 37.76], [0.97, 5.89, 37.76], [3.78, 5.89, 37.76], [2.38, 5.89, 35.74], [5.19, 5.89, 35.74], [3.78, 3.9, 35.74], [0.97, 3.9, 35.74], [5.19, 3.9, 33.72], [2.38, 3.9, 33.72], [0.97, 5.89, 33.72], [3.78, 5.89, 33.72], [2.38, 5.89, 31.69], [5.19, 5.89, 31.69], [3.78, 3.9, 31.69], [0.97, 3.9, 31.69], [5.19, 3.9, 29.67], [2.38, 3.9, 29.67], [0.97, 5.89, 29.67], [3.78, 5.89, 29.67], [2.38, 5.89, 27.64], [5.19, 5.89, 27.64], [3.78, 3.9, 27.64], [0.97, 3.9, 27.64], [5.19, 7.87, 37.76], [2.38, 7.87, 37.76], [0.97, 1.91, 37.76], [3.78, 1.91, 37.76], [2.38, 1.91, 35.74], [5.19, 1.91, 35.74], [3.78, 7.87, 35.74], [0.97, 7.87, 35.74], [5.19, 7.87, 33.72], [2.38, 7.87, 33.72], [0.97, 1.91, 33.72], [3.78, 1.91, 33.72], [2.38, 1.91, 31.69], [5.19, 1.91, 31.69], [3.78, 7.87, 31.69], [0.97, 7.87, 31.69], [5.19, 7.87, 29.67], [2.38, 7.87, 29.67], [0.97, 1.91, 29.67], [3.78, 1.91, 29.67], [2.38, 1.91, 27.64], [5.19, 1.91, 27.64], [3.78, 7.87, 27.64], [0.97, 7.87, 27.64]], "relaxed_positions_A": [[4.29, 4.2, 7.04], [3.06, 6.09, 7.53], [0.01, 4.0, 9.05], [2.81, 3.97, 9.0], [1.39, 6.02, 9.15], [1.41, 2.01, 8.99], [4.22, 0.0, 11.03], [2.75, 1.96, 11.01], [2.86, 5.93, 11.07], [4.2, 3.93, 11.02], [0.0, 0.0, 13.02], [2.81, 0.0, 13.02], [1.4, 2.0, 13.02], [1.4, 5.95, 13.02], [4.22, 3.97, 15.0], [2.81, 5.96, 15.01], [2.81, 1.99, 15.01], [4.22, 0.0, 15.02], [0.0, 3.97, 16.99], [2.81, 3.97, 16.99], [1.4, 5.97, 16.99], [1.4, 1.98, 16.99], [4.22, 0.0, 18.97], [2.81, 1.99, 18.98], [2.81, 5.96, 18.98], [4.22, 3.97, 18.99], [0.0, 0.0, 20.97], [2.81, 0.0, 20.97], [1.4, 2.0, 20.97], [1.4, 5.95, 20.97], [4.18, 4.07, 23.19], [2.79, 5.98, 23.05], [2.84, 2.09, 22.87], [4.21, 0.03, 22.98], [5.43, 4.24, 25.41], [2.61, 3.85, 25.13], [1.43, 6.14, 25.06], [1.05, 2.17, 24.45], [3.93, 6.21, 25.65], [4.0, 1.8, 26.03], [5.33, 3.93, 37.84], [2.52, 3.93, 37.84], [1.12, 5.92, 37.84], [3.93, 5.92, 37.84], [2.52, 5.92, 35.81], [5.33, 5.92, 35.81], [3.93, 3.93, 35.81], [1.12, 3.93, 35.81], [5.33, 3.93, 33.79], [2.52, 3.93, 33.79], [1.12, 5.92, 33.79], [3.93, 5.92, 33.79], [2.52, 5.92, 31.75], [5.33, 5.92, 31.75], [3.93, 3.94, 31.78], [1.12, 3.94, 31.76], [5.31, 3.93, 29.75], [2.55, 3.94, 29.73], [1.12, 5.92, 29.7], [3.93, 5.91, 29.68], [2.41, 5.91, 27.54], [5.45, 5.93, 27.55], [3.95, 3.99, 27.61], [1.11, 3.9, 27.79], [5.33, 7.91, 37.84], [2.52, 7.91, 37.84], [1.12, 1.95, 37.84], [3.93, 1.95, 37.84], [2.52, 1.95, 35.81], [5.33, 1.95, 35.81], [3.93, 7.91, 35.81], [1.12, 7.91, 35.81], [5.33, 7.91, 33.79], [2.52, 7.91, 33.79], [1.12, 1.95, 33.79], [3.93, 1.95, 33.79], [2.52, 1.95, 31.79], [5.34, 1.95, 31.79], [3.93, 7.9, 31.79], [1.12, 7.9, 31.78], [5.31, 7.9, 29.77], [2.55, 7.9, 29.77], [1.13, 1.95, 29.8], [3.92, 1.95, 29.8], [2.49, 1.97, 27.8], [5.36, 1.95, 27.88], [3.92, 7.87, 27.69], [1.12, 7.97, 27.84]], "largest_force_eV_per_A": 0.072}, "notes_on_the_results": {"known_limit": "No atom of Cu₃TaSe₄ moved so far in the joined cell, so that slab may have rearranged differently there, or not at all. Against measurements of liquid metals on crystals with a gap, this method's works of separation did worse than predicting no change. They are those of ideal, clean faces, and can be many times the measured ones, above all on diamond, SiC and nitrides.", "warnings": ["Cu₃TaSe₄'s bare levels, and so the dipole, are those of its partly filled plane, and may be far from a real surface's. So may the line-up, where the crystals hardly bond.", "The joined cell has rearranged, moving an atom of Se in Cu₃TaSe₄ by 2.4 Å, and another search could end elsewhere.", "Alone, the slab of Cu₃TaSe₄ has rearranged, moving an atom of Cu by 3.9 Å, much as in the joined cell. Its bare levels are that slab's, and the work is measured against it."]}, "run_times": ["structure search with the learned potential PET-MAD and D3 (88 atoms): 170 s on 16 vCPUs (AMD EPYC).", "r²SCAN+rVV10 potentials and edges of a bulk crystal in our DFT code (8 atoms): 5 s on 16 vCPUs (AMD EPYC).", "HSE06 band edges of a bulk crystal in our DFT code (8 atoms): 12 s on 16 vCPUs (AMD EPYC).", "r²SCAN+rVV10 relaxation of a slab in our DFT code, 3 runs (40 to 88 atoms): 46 to 2,199 s each on 16 vCPUs (AMD EPYC).", "r²SCAN+rVV10 single point of a slab in our DFT code (88 atoms): 420 s on 60 vCPUs (Intel Xeon).", "r²SCAN+rVV10 single point of a slab in our DFT code, 2 runs (40 to 48 atoms): 57 to 94 s each on 16 vCPUs (AMD EPYC)."]}